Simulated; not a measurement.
{"formula": "Tl2TeAt4", "space_group": "I4/mmm", "property": "orbital make-up of the electronic states", "method": {"name": "r²SCAN+rVV10, with Löwdin's projections of the states", "program": "our DFT code", "known_error": "In our tests on 61 crystals, our DFT code and VASP agreed within 0.05 eV on a centre and 1 point on a share nine times in ten, but another choice of orbitals often changes a share by 10 to 60% of itself, and typically moves a centre by 0.1 eV, or by 0.3 for an early metal's d and 0.7 for a metal's p."}, "notes": ["Our DFT code projects the states on free atoms' orbitals, made orthogonal by Löwdin's method, and our own script averages over energy, so counts and shares are approximate.", "A shell's centre is the mean energy of the middle 80% of its filled states, over all its element's atoms, and its marks are the means around their 10% and 90% points. Its count includes its share of the bonds, so a formally empty shell has one too.", "Energies are from the valence-band top, and states are counted down to −17 eV. A shell may have gaps between its marks, so its centre is a mean and needn't be a level. Weight in a distant band can pull a mark far out, and the centre too.", "The shares of the highest filled and the lowest empty state are means over any states that are degenerate with them. Those within 0.3 eV can differ, since a flatter band nearby can outweigh that state.", "The rest of the states lies in shells that aren't named, such as most elements' outer s, or in no orbital, as between the atoms.", "These states are calculated without spin–orbit coupling, which would split At 6p, Te 5p and Tl 6p.", "The remaining notes are on the crystal's structure and ground state.", "Nearly all the compounds of At from which the hull is built are copies of like elements' compounds, so a missing competing phase is likelier than usual.", "Spin–orbit coupling, left out unless a result names it, is strong in At. In our r²SCAN tests it raised four astatides' formation energies by 0.2 eV per At atom, lowered KAtF₄'s by as much, and narrowed the astatides' gaps by up to 0.9 eV.", "Without spin–orbit coupling, a narrow gap in r²SCAN+rVV10 of a compound of Sb, Te, Hg or Tl can be too wide as well as too narrow.", "With spin–orbit coupling a gap in r²SCAN+rVV10 is usually too narrow, so it needn't be nearer the real one than the gap without."], "structure": {"cell": {"a": 8.343, "c": 8.717}, "sites": [["Tl", "4d", 0, 0.5, 0.25], ["Te", "2a", 0, 0, 0], ["At", "8h", 0.2602, 0.2602, 0]], "relaxed_in": "r²SCAN+rVV10", "starting_structure": "a guess, made by putting other elements into another crystal's structure, with its cell estimated from like compounds, by learned potentials and a fit to DFT's volumes"}, "values": {"filled_shells": {"Tl 6s": {"electrons_per_atom": 2.0, "centre_eV": -4.87, "lower_mark_eV": -5.8, "upper_mark_eV": -1.5}, "Tl 6p": {"electrons_per_atom": 1.0, "centre_eV": null, "lower_mark_eV": null, "upper_mark_eV": -1.4}, "Te 5s": {"electrons_per_atom": 2.0, "centre_eV": -10.7, "lower_mark_eV": -11.9, "upper_mark_eV": -5.9}, "Te 5p": {"electrons_per_atom": 3.9, "centre_eV": -2.51, "lower_mark_eV": -4.8, "upper_mark_eV": -0.2}, "At 6p": {"electrons_per_atom": 5.1, "centre_eV": -2.0, "lower_mark_eV": -4.3, "upper_mark_eV": -0.8}}, "shares_within_0.3_eV_of_the_valence_band_top_percent": {"Te 5p": 54, "At 6p": 41, "Tl 6s": 3, "Tl 6p": 1, "the rest": 1}, "shares_within_0.3_eV_of_the_conduction_band_bottom_percent": {"Te 5p": 52, "At 6p": 37, "Tl 6p": 4, "the rest": 7}, "shares_of_the_highest_filled_state_percent": {"Te 5p": 55, "At 6p": 37, "Tl 6s": 7, "the rest": 1}, "shares_of_the_lowest_empty_state_percent": {"Te 5p": 54, "At 6p": 34, "Tl 6p": 5, "the rest": 8}}, "ground_state": {"method": "r²SCAN+rVV10", "program": "our DFT code", "energy_above_hull_meV_per_atom": 49, "magnetic_order": "none"}, "notes_on_the_results": {"notes": ["Part of Tl 6p lies far down, among the s bands, which pull its lower mark down to −14.7 eV, and can pull its centre too, which comes out at −3.84 eV, so neither is given as a value."]}, "run_times": {"this_property": ["Our DFT code, r²SCAN+rVV10 single point with density of states (7 atoms, 5×5×5 k-mesh, 10×10×10 k-mesh for the density of states): 30 s on 16 vCPUs (Intel Xeon)."]}}